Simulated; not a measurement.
{"property": "nucleation of a metal on a surface: a small cluster, flat against heaped", "metal": "Al", "atoms": 3, "substrate": "bare InP(110)", "series": ["Al clusters on bare InP(110), by the number of atoms", "Clusters of 3 atoms on bare InP(110), by the metal", "Clusters of 3 Al atoms, by the substrate"], "slab": "The slab was cut from the bulk crystal, with 5 atomic layers and a bare, relaxed back. The lowest 2 are held. Its cell has 60 atoms.", "method": "Plane-wave PAW DFT, with a dipole correction, a 2×2 k-mesh shifted off Γ and 0.03 eV of Gaussian smearing, from which the energies are extrapolated to none. r²SCAN+rVV10 (cutoff 450 eV) chose the structures. PBEsol (420 eV) and rev-vdW-DF2 (420 eV) relaxed those again wherever they give a value, with no wider search. All are on r²SCAN+rVV10's lattice. In the DFT code each final energy had a search for lower electronic states with collinear spins, which doesn't try every magnetic order. There is no spin–orbit, zero-point or thermal term, and no vibrations were calculated. The free atom is in each method's lowest state, which needn't be the real atom's.", "search": "The learned potentials PET-MAD-S v1.6.0 and PET-OMat-S v1.0.0 (with D3) and a third one relaxed 390 random, grown and altered starts, and any that split or came within 4.3 Å of its periodic image was dropped. r²SCAN+rVV10 at 450 eV on a 1×1 k-mesh shifted off Γ began to relax 20 of their low structures, and went on with 7, of which 2 had the full settings. A potential also chose some of the relaxations' steps, but every structure here ends on DFT's own forces (at most 0.06 eV/Å, or 0.08 in the other relaxed methods).", "definitions": "A cluster is heaped if an atom sits on top of others, or stands over 1.2 Å above one and clearly further from the slab, so an upright one counts. Any other is called flat, and can be tilted, puckered or even three-dimensional. Either may be a saddle. One under which a bond of the slab has parted counts apart, as reacted. Reactions, alloying and defects weren't searched for. But for their difference, the energies are of the lower of flat and heaped, and a positive binding is a gain.", "known_errors": "This method missed our own marks against measurements. In r²SCAN+rVV10, dimers' binding on metals had a median error of 47% (0.09 eV; always guessing the measured median gives 34%), too strong in 6 of 14, with the right sign in 10 of 11 changes over 0.1 eV. Lone atoms' binding, nearly all on metals, had a median error of 26% (0.53 eV; always guessing the measured median gives 15%), too strong in 21 of 26, with the right sign in 48 of 62 changes over 0.1 eV. Whether the flat cluster of six is the lower gave the observed wetting in 50 of 59 pairs, and wrongly said 'wets' in 9 and 'does not wet' in 0, while guessing that metals alone are wetted gets 50. No nitride, silica or passivated face was among these. A search of twice the effort from another seed, on 25 random pairs of this sort, ended over 0.1 eV lower for 8 of 129 structures and as much higher for 1 (by at most 1.2 eV, or 11% of that one's binding against free atoms). It found 6 forms that the first hadn't, and missed 3. With a denser mesh (and a metal one layer thicker) or a wider sheet, the binding per atom of 12 clusters of four against free atoms moved by at most 0.09 eV (2%). Heaped less flat moved by at most 0.11 eV (10% of its mean size), but for one case whose new search missed the lowest heap, by 2.0 eV.", "doubts": ["Some of these results are doubtful; see the notes after them."], "note": "Its flat form's atoms differ in height by 1.1 Å, so that form isn't a level layer.", "energies_eV": {"heaped less flat, for the whole cluster (positive if flat is lower)": {"r²SCAN+rVV10": 0.85, "PBEsol": 0.89, "rev-vdW-DF2": 1.1}, "binding per atom, against lone adatoms": {"r²SCAN+rVV10": 0.29, "PBEsol": 0.3, "rev-vdW-DF2": 0.31}, "binding of the last atom, against a lone adatom": {"r²SCAN+rVV10": 0.64, "PBEsol": 0.64, "rev-vdW-DF2": 0.73}, "energy per atom over the bulk metal": {"r²SCAN+rVV10": 0.86, "PBEsol": 0.82, "rev-vdW-DF2": 0.59}, "binding per atom, against free atoms": {"r²SCAN+rVV10": 2.88, "PBEsol": 2.99, "rev-vdW-DF2": 2.76}}, "agreement_on_the_sign": {"heaped less flat, for the whole cluster (positive if flat is lower)": "all 3 methods agree", "binding per atom, against lone adatoms": "all 3 methods agree"}, "structures_in_r²SCAN+rVV10": {"surface_cell_ang": [[12.49, 0.0], [0.0, 11.77]], "flat": {"shape": "planar", "raised_atoms": 0, "distances_between_neighbours_ang": [2.85, 2.91], "each_atom's_nearest_in_the_slab_ang": ["P 2.37, P 2.39", "P 2.31, P 2.45", "P 2.48"], "heights_over_the_clean_slab's_highest_atom_but_H_ang": [0.2, 0.07, 1.19], "largest_move_of_a_slab_atom_but_H_ang": 1.34, "bader_charge_e": 3.41, "atoms'_Hirshfeld_moments_muB": [0.1, 0.1, 0.4], "moment_of_the_cell_muB": 1.0, "highest_filled_and_lowest_empty_level_on_the_mesh_from_the_vacuum_eV": [-4.7, -3.99], "binding_within_the_cluster_lifted_off_and_frozen_eV": 3.47, "binding_of_that_frozen_cluster_to_the_slab_eV": 5.16, "distance_to_its_periodic_image_ang": 8.6, "atoms_from_its_middle_ang": ["Al -1.95 -0.54 -0.29", "Al 1.92 -0.69 -0.42", "Al 0.04 1.23 0.70"], "nearest_slab_atoms_ang": ["P 3.83 -1.97 -0.40", "P -0.13 -2.02 -0.61", "P -3.85 -1.99 -0.45", "P 0.00 3.43 -0.46", "P 2.10 0.44 -2.94", "In -2.21 2.19 -0.99", "P -2.15 0.50 -2.95", "In 2.18 2.18 -1.07", "In -2.11 -3.60 -1.23", "In 4.15 -1.15 -2.76", "In -0.05 -0.94 -3.02"]}, "heaped": {"shape": "planar", "raised_atoms": 1, "distances_between_neighbours_ang": [2.54, 2.59, 2.78], "each_atom's_nearest_in_the_slab_ang": ["P 2.46, P 2.61, In 2.82", "P 2.42", "In 2.90"], "heights_over_the_clean_slab's_highest_atom_but_H_ang": [0.28, 0.95, 2.46], "largest_move_of_a_slab_atom_but_H_ang": 0.87, "bader_charge_e": 1.64, "atoms'_Hirshfeld_moments_muB": [0.2, 0.1, 0.3], "moment_of_the_cell_muB": 1.0, "highest_filled_and_lowest_empty_level_on_the_mesh_from_the_vacuum_eV": [-4.69, -4.13], "binding_within_the_cluster_lifted_off_and_frozen_eV": 4.11, "binding_of_that_frozen_cluster_to_the_slab_eV": 3.67, "distance_to_its_periodic_image_ang": 9.8, "atoms_from_its_middle_ang": ["Al 1.17 -0.37 -0.95", "Al -1.53 -0.27 -0.28", "Al 0.36 0.65 1.23"], "nearest_slab_atoms_ang": ["P -1.58 -2.42 -1.42", "P 2.63 -2.30 -1.39", "P 0.72 0.47 -3.38", "In 0.77 2.41 -1.03", "In -3.17 1.83 -1.35", "In 2.77 -1.01 -3.71"]}}, "lone_adatom": {"binding_against_the_free_atom_eV": {"r²SCAN+rVV10": 2.58, "PBEsol": 2.69, "rev-vdW-DF2": 2.45}, "in_r²SCAN+rVV10": {"each_atom's_nearest_in_the_slab_ang": ["P 2.44, P 2.52, In 2.73"], "heights_over_the_clean_slab's_highest_atom_but_H_ang": [0.36], "largest_move_of_a_slab_atom_but_H_ang": 0.63, "bader_charge_e": 1.26, "atoms'_Hirshfeld_moments_muB": [0.0], "moment_of_the_cell_muB": 1.0, "highest_filled_and_lowest_empty_level_on_the_mesh_from_the_vacuum_eV": [-4.67, -3.94]}}, "free_atom's_unpaired_electrons": {"r²SCAN+rVV10": 1.0, "PBEsol": 1.0, "rev-vdW-DF2": 1.0, "HSE06+D3(BJ)": 1.0}, "bulk_metal_cohesive_energy_eV": {"r²SCAN+rVV10": 3.74, "PBEsol": 3.81, "rev-vdW-DF2": 3.35}, "clean_slab_in_r²SCAN+rVV10": {"band_edges_from_the_vacuum_on_a_2x2_mesh_through_Gamma_eV": [-5.41, -4.07]}, "other_runs": "Those of the lone adatom, the clean slab and the other references are in this pair's record of two atoms, and each smaller cluster's in its own.", "notes_on_the_results": {"doubts": ["Under the lone adatom, a slab atom over 4.5 Å away moved by 0.6 Å, so its energy may include a change of the surface itself.", "Under the flat cluster, a slab atom over 4.5 Å away moved by 1.2 Å, so its energy may include a change of the surface itself.", "The lone adatom is only metastable. A separate search found one that stretches or opens a bond of the surface, and is more strongly bound by 0.93 eV in r²SCAN+rVV10 (26% of its binding)."]}, "run_times": ["relaxations with a learned potential, and not DFT, 3 runs (63 atoms): 1 to 11 s each on one shared H100.", "search for a cluster's structures on the learned potential PET-MAD-S v1.6.0 (63 atoms): 294 s on 8 vCPUs (Intel Xeon).", "search for a cluster's structures on the learned potential PET-OMat-S v1.0.0 (63 atoms): 180 s on 8 vCPUs (Intel Xeon).", "r²SCAN+rVV10 points of a first look at a cluster, in the DFT code, 6 runs (63 atoms): 103 to 190 s each on 8 vCPUs (AMD EPYC 9755).", "r²SCAN+rVV10 points of a first look at a cluster (first steps chosen on PET-MAD-S v1.6.0, corrected to them), in the DFT code, 8 runs (63 atoms): 84 to 220 s each on 8 vCPUs (AMD EPYC, AMD EPYC 9755, Intel Xeon).", "r²SCAN+rVV10 points of a first look at a cluster (first steps chosen on PET-OMat-S v1.0.0, corrected to them), in the DFT code, 6 runs (63 atoms): 82 to 187 s each on 8 vCPUs (AMD EPYC, AMD EPYC 9755, Intel Xeon).", "r²SCAN+rVV10 points that relax a cluster (first steps chosen on PET-OMat-S v1.0.0, corrected to them), in the DFT code, 5 runs (63 atoms): 60 to 387 s each on 8 vCPUs (AMD EPYC, Intel Xeon).", "r²SCAN+rVV10 points that relax a cluster, in the DFT code (63 atoms): 108 s on 8 vCPUs (AMD EPYC 9755).", "r²SCAN+rVV10 points that relax a cluster (first steps chosen on PET-MAD-S v1.6.0, corrected to them), in the DFT code (63 atoms): 378 s on 8 vCPUs (Intel Xeon).", "r²SCAN+rVV10 points that relax a cluster, with the search for lower states (first steps chosen on PET-OMat-S v1.0.0, corrected to them), in the DFT code, 2 runs (63 atoms): 128 to 248 s each on 16 vCPUs (AMD EPYC).", "PBEsol points that relax a cluster, with the search for lower states (first steps chosen on PET-OMat-S v1.0.0, corrected to them), in the DFT code, 2 runs (63 atoms): 218 to 227 s each on 16 vCPUs (Intel Xeon, Intel Xeon 6975P-C).", "rev-vdW-DF2 points that relax a cluster, with the search for lower states (first steps chosen on PET-OMat-S v1.0.0, corrected to them), in the DFT code, 2 runs (63 atoms): 137 to 288 s each on 16 vCPUs (AMD EPYC).", "r²SCAN+rVV10 single points of a cluster lifted off its slab, with the search for lower states, in the DFT code, 2 runs (3 atoms): 72 to 145 s each on 8 vCPUs (AMD EPYC, AMD EPYC 9755)."]}